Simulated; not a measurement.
{"formula": "Rb4LiAg3F12", "space_group": "Im-3m", "property": "magnetic ground state among collinear orders", "method": {"name": "r²SCAN", "program": "dft", "known_error": "On insulators without a U in our tests, it told rightly whether a magnet has a net moment or is an antiferromagnet in 124 of 135, missed measured ordered moments by 0.4 μB on average, and gave an order to 9 of 22 that really have none. Its competing phases and elements may have used any of our builds. Put on one zero, their energies agreed within 0.13 meV per atom in nine of ten, but about one magnetic run in fifty ended in another state."}, "notes": ["The moments are spins alone, and a site's is that within a sphere whose radius is about 0.4 of its atom's shortest bond.", "A label such as F1 counts that element's sites, in the structure's order."], "caution": "Some of these results are doubtful; see the notes after them.", "values": {"magnetic_order": "antiferromagnetic", "kind_of_order_is_decided_in_this_method": true, "net_moment_μB_per_formula_unit": 0.0, "site_moments_μB": {"Ag": [0.78, -0.78, 0.53, -0.53], "F1": [0.14, -0.14, 0.0], "F2": [0.12, -0.12]}, "list_of_orders": [{"order": "the ground state's order (spins opposed in 1/3 of the Ag–Ag pairs at 4.27 Å)", "energy_meV_per_magnetic_atom": -3.6}, {"order": "parallel spins (0.4 μB on Ag)", "energy_meV_per_magnetic_atom": 0}, {"order": "spins opposed in 2/3 of the Ag–Ag pairs at 4.27 Å (0.4 μB on Ag)", "energy_meV_per_magnetic_atom": 1.2}, {"order": "no moments", "energy_meV_per_magnetic_atom": 11.9}]}, "structure": {"cell": {"a": 8.584}, "sites": [["Rb", "8c", 0.25, 0.25, 0.25], ["Li", "2a", 0, 0, 0], ["Ag", "6b", 0, 0.5, 0.5], ["F", "12d", 0.25, 0, 0.5], ["F", "12e", 0.254, 0, 0]], "relaxed_in": "r²SCAN", "starting_structure": "a guess, made by putting other elements into another crystal's structure, and relaxing or resizing it with learned potentials"}, "ground_state": {"method": "r²SCAN", "program": "dft", "energy_above_hull_meV_per_atom": 1}, "notes_on_the_results": {"notes": ["By their coarse meshes of k-points, the list's energies can be several meV off.", "Spins are opposed in 1/3 of the Ag–Ag pairs at 4.29 Å and in 2/3 at 6.07 Å. The spins form alternating (100) layers, 4.3 Å apart. The pairs that F bridges at over 140° are Ag–F–Ag at 4.29 Å (180°), 1/3 opposed.", "This is the lowest state found from six collinear starts. The list's distances and energies, per Ag, are from rougher runs with fewer k-points, on the structure relaxed from parallel spins. With the two compared states relaxed and with the full k-points, this state lies 39 meV per Ag below parallel spins.", "In its magnetic order, a distortion strains the crystal by up to 2.7% and shifts atoms by up to 0.07 Å, which is averaged out in the structure that is given. Before that averaging, 2/3 of Ag has 6 F (2 at 2.09, 2 at 2.10 and 2 at 2.25 Å) and 1/3 has 6 F (4 at 2.10 and 2 at 2.13 Å).", "Without a U, the gap in r²SCAN of a compound with moments on an open d shell can be several times too narrow."]}}